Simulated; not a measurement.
{"material": "amorphous Al₃₇Ta₃₂Si₃₁ oxide", "family": "silicate, aluminate and oxynitride glasses", "design": {"Al": 37, "Mg": 0, "Sr": 0, "La": 0, "Y": 0, "Sc": 0, "Ta": 32, "Ti": 0, "nitrogen": 0}, "nominal_atomic_percent": {"Al": 12.44, "Ta": 10.76, "Si": 10.42, "O": 66.39}, "method": "One small cell of this glass, which a learned potential quenched from the melt. r²SCAN in the DFT code relaxed the atoms without spin, in a cell whose volume the potential had set, and HSE06 was run on the result. A gap lies between a cell's highest filled and lowest empty levels at Γ, so tail and defect states count. The formation energy is from the elements' crystals and O₂ and N₂ molecules, with no correction. The quench is many orders of magnitude faster than any real melt's, and the glass has no hydrogen or pores, so a deposited film may be denser or lighter. This composition may crystallise or unmix when it is really melted.", "check_against_measurements": "None of these values has been checked against measurements.", "atoms_in_the_cell": {"Al": 9, "O": 52, "Si": 8, "Ta": 9}, "shows_crystalline_order": false, "formation_energy_ev_per_atom": -2.987, "r2scan_gap_ev": 3.735, "hse06_gap_ev": 4.837, "relaxation": {"converged": true, "steps": 8, "energy_change_ev": -0.203, "largest_force_left_ev_per_angstrom": 0.052}, "structure_from_the_learned_potential": {"cubic_cell_side_angstrom": 10.532, "positions_angstrom": {"Al": [[5.054, 8.421, 10.487], [1.796, 0.519, 8.549], [9.069, 1.57, 1.743], [5.489, 1.5, 5.51], [9.104, 6.57, 9.102], [8.357, 4.388, 2.853], [0.007, 7.213, 6.387], [7.573, 8.996, 9.346], [5.146, 5.234, 10.532]], "O": [[2.548, 6.188, 7.828], [6.864, 4.164, 3.68], [5.789, 9.056, 8.802], [5.686, 0.42, 6.846], [3.884, 9.094, 6.987], [7.166, 8.664, 2.864], [9.011, 7.765, 5.808], [0.298, 5.769, 2.323], [6.474, 4.125, 0.21], [0.611, 5.808, 5.559], [8.543, 10.286, 8.819], [6.296, 2.996, 5.932], [3.549, 7.852, 9.855], [4.013, 5.344, 1.439], [8.636, 7.754, 10.465], [3.002, 0.877, 9.734], [6.654, 9.249, 0.439], [1.062, 7.086, 0.128], [5.303, 6.217, 4.032], [4.633, 8.363, 1.816], [0.023, 6.968, 8.155], [6.366, 8.452, 6.282], [2.178, 3.615, 2.797], [2.315, 1.047, 1.786], [1.911, 0.211, 4.35], [10.258, 1.487, 3.023], [9.761, 0.778, 0.404], [1.681, 4.542, 0.435], [7.533, 0.873, 2.103], [2.455, 6.137, 3.544], [8.483, 2.324, 9.271], [9.767, 5.301, 10.407], [2.739, 3.51, 7.363], [5.987, 6.807, 0.234], [9.727, 4.134, 3.891], [3.87, 2.129, 5.242], [4.405, 4.865, 9.031], [4.468, 5.129, 6.326], [8.096, 5.142, 8.715], [4.792, 0.477, 1.172], [2.296, 0.889, 6.837], [8.764, 3.317, 1.461], [3.764, 2.891, 0.784], [3.529, 8.533, 4.352], [5.651, 0.492, 4.033], [1.165, 8.445, 5.955], [7.213, 5.943, 6.16], [1.463, 2.921, 5.053], [1.577, 9.305, 8.539], [8.072, 5.965, 2.103], [0.253, 1.26, 8.581], [7.916, 7.636, 8.162]], "Si": [[3.575, 4.913, 7.669], [5.459, 9.428, 7.232], [0.557, 5.686, 0.754], [9.436, 0.956, 9.373], [3.479, 1.283, 0.658], [2.922, 4.119, 1.399], [7.634, 7.475, 6.546], [2.604, 2.404, 6.179]], "Ta": [[0.894, 4.901, 4.002], [6.084, 4.747, 5.296], [1.917, 7.565, 9.014], [7.418, 7.506, 1.386], [8.187, 3.94, 10.119], [2.566, 9.519, 5.677], [3.983, 7.11, 3.172], [1.489, 1.706, 3.345], [6.123, 10.303, 2.394]]}}, "structure_relaxed_by_dft": {"cubic_cell_side_angstrom": 10.532, "positions_angstrom": {"Al": [[5.042, 8.438, 10.48], [1.769, 0.503, 8.545], [9.134, 1.602, 1.742], [5.482, 1.498, 5.479], [9.089, 6.598, 9.136], [8.371, 4.408, 2.875], [10.531, 7.194, 6.407], [7.547, 9.034, 9.362], [5.158, 5.209, 10.513]], "O": [[2.53, 6.203, 7.828], [6.881, 4.197, 3.704], [5.767, 9.076, 8.783], [5.624, 0.402, 6.803], [3.871, 9.023, 6.972], [7.225, 8.711, 2.828], [8.996, 7.711, 5.814], [0.317, 5.694, 2.351], [6.452, 4.068, 0.235], [0.638, 5.809, 5.558], [8.515, 10.324, 8.837], [6.246, 3.018, 5.933], [3.531, 7.89, 9.854], [4.01, 5.33, 1.422], [8.619, 7.805, 10.497], [2.997, 0.824, 9.723], [6.628, 9.264, 0.443], [1.072, 7.091, 0.17], [5.321, 6.25, 4.019], [4.68, 8.281, 1.814], [0.006, 6.968, 8.174], [6.372, 8.449, 6.275], [2.197, 3.571, 2.747], [2.339, 1.047, 1.773], [1.902, 0.19, 4.365], [10.34, 1.545, 3.018], [9.795, 0.797, 0.406], [1.682, 4.546, 0.403], [7.578, 0.92, 2.11], [2.48, 6.057, 3.581], [8.49, 2.364, 9.308], [9.761, 5.341, 10.43], [2.745, 3.503, 7.36], [5.979, 6.803, 0.169], [9.715, 4.174, 3.969], [3.845, 2.114, 5.196], [4.407, 4.889, 9.0], [4.416, 5.125, 6.278], [8.062, 5.184, 8.783], [4.802, 0.475, 1.155], [2.307, 0.887, 6.841], [8.806, 3.341, 1.496], [3.75, 2.886, 0.698], [3.497, 8.526, 4.334], [5.672, 0.489, 3.995], [1.154, 8.45, 5.964], [7.21, 5.912, 6.231], [1.473, 2.946, 5.048], [1.55, 9.286, 8.535], [8.048, 5.96, 2.079], [0.24, 1.267, 8.568], [7.918, 7.671, 8.18]], "Si": [[3.556, 4.932, 7.643], [5.439, 9.412, 7.212], [0.561, 5.672, 0.775], [9.429, 0.983, 9.38], [3.497, 1.27, 0.625], [2.92, 4.102, 1.348], [7.621, 7.467, 6.577], [2.61, 2.402, 6.181]], "Ta": [[0.908, 4.835, 4.052], [6.077, 4.76, 5.313], [1.908, 7.553, 9.046], [7.376, 7.5, 1.382], [8.181, 3.967, 10.157], [2.572, 9.488, 5.674], [3.963, 7.075, 3.174], [1.57, 1.687, 3.347], [6.187, 10.33, 2.361]]}}, "run_times": ["a learned potential's quench at 7 K/ps in LAMMPS, 4 melts to a run, 4 runs (399 to 401 atoms): 4,457 to 4,915 s each on 4 vCPUs (AMD EPYC).", "a learned potential's quench of 6 small cells in LAMMPS (77 atoms): 171 s on 4 vCPUs (AMD EPYC).", "r²SCAN relaxation, 6 runs (77 to 80 atoms): 36 to 76 s each on 16 vCPUs (AMD EPYC).", "r²SCAN single point, 6 runs (77 to 80 atoms): 6 to 15 s each on 16 vCPUs (AMD EPYC, Intel Xeon).", "HSE06 single point, 6 runs (77 to 80 atoms): 20 to 32 s each on 16 vCPUs (AMD EPYC, Intel Xeon)."]}